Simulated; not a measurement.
{"property": "nucleation of a metal on a surface: a small cluster, flat against heaped", "metal": "Bi", "atoms": 5, "substrate": "Mo(110), with half a layer of O in threefold hollows (2×1)", "series": ["Bi clusters on Mo(110), with half a layer of O in threefold hollows (2×1), by the number of atoms", "Clusters of 5 atoms on Mo(110), with half a layer of O in threefold hollows (2×1), by the metal", "Clusters of 5 Bi atoms, by the substrate"], "slab": "The slab was cut from the bulk crystal, with 4 atomic layers. The lowest 2 are held at the bulk's places. Its cell has 72 atoms. The pattern of O is borrowed from W(110).", "method": "Plane-wave PAW DFT, with a dipole correction, a 3×3 k-mesh and 0.15 eV of Gaussian smearing, from which the energies are extrapolated to none. r²SCAN+rVV10 (cutoff 570 eV) chose the structures. RPBE (510 eV) and PBEsol (510 eV) relaxed those again wherever they give a value, with no wider search. All are on r²SCAN+rVV10's lattice. In the DFT code each final energy had a search for lower electronic states with collinear spins, which doesn't try every magnetic order. There is no spin–orbit, zero-point or thermal term, and no vibrations were calculated. The free atom is in each method's lowest state, which needn't be the real atom's.", "search": "The learned potentials PET-MAD-S v1.6.0 and PET-OMat-S v1.0.0 (with D3) and a third one relaxed 490 random, grown and altered starts, and any that split or came within 4.3 Å of its periodic image was dropped. r²SCAN+rVV10 at 450 eV on a 2×2 k-mesh shifted off Γ began to relax 24 of their low structures, and went on with 7, of which 4 had the full settings. A potential also chose some of the relaxations' steps, but every structure here ends on DFT's own forces (at most 0.06 eV/Å, or 0.08 in the other relaxed methods).", "definitions": "A cluster is heaped if an atom sits on top of others, or stands over 1.2 Å above one and clearly further from the slab, so an upright one counts. Any other is called flat, and can be tilted, puckered or even three-dimensional. Either may be a saddle. One under which a bond of the slab has parted counts apart, as reacted. Reactions, alloying and defects weren't searched for. But for their difference, the energies are of the lower of flat and heaped, and a positive binding is a gain.", "known_errors": "This method missed our own marks against measurements. In r²SCAN+rVV10, dimers' binding on metals had a median error of 47% (0.09 eV; always guessing the measured median gives 34%), too strong in 6 of 14, with the right sign in 10 of 11 changes over 0.1 eV. Lone atoms' binding, nearly all on metals, had a median error of 26% (0.53 eV; always guessing the measured median gives 15%), too strong in 21 of 26, with the right sign in 48 of 62 changes over 0.1 eV. Whether the flat cluster of six is the lower gave the observed wetting in 50 of 59 pairs, and wrongly said 'wets' in 9 and 'does not wet' in 0, while guessing that metals alone are wetted gets 50. No nitride, silica or passivated face was among these. A search of twice the effort from another seed, on 25 random pairs of this sort, ended over 0.1 eV lower for 8 of 129 structures and as much higher for 1 (by at most 1.2 eV, or 11% of that one's binding against free atoms). It found 6 forms that the first hadn't, and missed 3. With a denser mesh (and a metal one layer thicker) or a wider sheet, the binding per atom of 12 clusters of four against free atoms moved by at most 0.09 eV (2%). Heaped less flat moved by at most 0.11 eV (10% of its mean size), but for one case whose new search missed the lowest heap, by 2.0 eV.", "doubts": ["Some of these results are doubtful; see the notes after them."], "note": "Its flat form's atoms differ in height by 1.1 Å, so that form isn't a level layer.", "energies_eV": {"heaped less flat, for the whole cluster (positive if flat is lower)": {"r²SCAN+rVV10": 0.14, "PBEsol": 0.2}, "binding per atom, against lone adatoms": {"r²SCAN+rVV10": -0.15, "RPBE": -0.11, "PBEsol": -0.16}, "binding of the last atom, against a lone adatom": {"r²SCAN+rVV10": -0.09, "RPBE": -0.02, "PBEsol": -0.02}, "binding per atom, against free atoms": {"r²SCAN+rVV10": 2.77, "RPBE": 2.13, "PBEsol": 3.11}, "binding against two clusters, of 3 and 2 atoms": {"r²SCAN+rVV10": -0.52, "RPBE": -0.39, "PBEsol": -0.68}}, "agreement_on_the_sign": {"heaped less flat, for the whole cluster (positive if flat is lower)": "all 2 methods agree", "binding per atom, against lone adatoms": "all 3 methods agree"}, "changes_of_form": ["In RPBE the flat cluster became heaped."], "reacted_over_the_lowest_intact_in_r²SCAN+rVV10_eV": -0.07, "structures_in_r²SCAN+rVV10": {"surface_cell_ang": [[10.89, 0.0], [-3.63, 10.27]], "flat": {"shape": "three-dimensional", "raised_atoms": 0, "distances_between_neighbours_ang": [3.01, 3.03, 3.11, 3.22, 3.22, 3.27], "each_atom's_nearest_in_the_slab_ang": ["O 2.84, Mo 2.93, Mo 3.22", "Mo 2.99, Mo 3.04, Mo 3.08, O 3.27, O 3.37", "Mo 2.92, Mo 2.99, O 3.07, Mo 3.18, O 3.19, O 3.32", "O 2.34", "Mo 2.97, Mo 3.08, Mo 3.08, O 3.08, O 3.22, O 3.38"], "heights_over_the_clean_slab's_highest_atom_but_H_ang": [1.56, 1.39, 1.42, 2.44, 1.44], "largest_move_of_a_slab_atom_but_H_ang": 0.15, "bader_charge_e": 0.55, "atoms'_Hirshfeld_moments_muB": [0.0, 0.0, 0.0, 0.0, 0.0], "moment_of_the_cell_muB": 0.0, "work_function_eV": 4.14, "binding_within_the_cluster_lifted_off_and_frozen_eV": 6.69, "binding_of_that_frozen_cluster_to_the_slab_eV": 7.16, "distance_to_its_periodic_image_ang": 4.9, "atoms_from_its_middle_ang": ["Bi 3.03 -0.21 -0.09", "Bi -2.98 0.28 -0.26", "Bi 1.73 2.52 -0.23", "Bi 0.04 -0.08 0.79", "Bi -1.82 -2.50 -0.21"], "nearest_slab_atoms_ang": ["O 0.02 -0.01 -1.55", "O 5.38 0.05 -1.65", "Mo 3.03 1.74 -2.74", "Mo 3.92 -0.82 -2.81", "Mo -0.58 -3.37 -2.77", "Mo 0.40 1.64 -2.76", "Mo -2.41 1.76 -2.80", "Mo -4.14 -0.94 -2.79", "O -1.00 2.65 -1.63", "Mo -3.24 -3.50 -2.75", "Mo -1.52 -0.80 -2.76", "O 0.91 -2.60 -1.63", "Mo 2.13 4.34 -2.82", "O 4.59 2.62 -1.63", "O -4.71 -2.58 -1.63", "Mo 1.36 -0.92 -2.75"]}, "heaped": {"shape": "three-dimensional", "raised_atoms": 1, "distances_between_neighbours_ang": [3.02, 3.03, 3.04, 3.07, 3.09], "each_atom's_nearest_in_the_slab_ang": ["O 2.91", "O 2.98, Mo 3.03, Mo 3.20, O 3.31, Mo 3.36", "Mo 3.00, O 3.16, Mo 3.20, Mo 3.24, O 3.45", "O 2.88, Mo 2.89, Mo 2.90, Mo 2.99, O 3.23", "Mo 2.94, O 2.98, Mo 3.18, Mo 3.19"], "heights_over_the_clean_slab's_highest_atom_but_H_ang": [2.85, 1.61, 1.53, 1.28, 1.52], "largest_move_of_a_slab_atom_but_H_ang": 0.12, "bader_charge_e": 0.4, "atoms'_Hirshfeld_moments_muB": [0.0, 0.0, 0.0, 0.0, 0.0], "moment_of_the_cell_muB": 0.0, "work_function_eV": 4.41, "binding_within_the_cluster_lifted_off_and_frozen_eV": 7.02, "binding_of_that_frozen_cluster_to_the_slab_eV": 6.7, "distance_to_its_periodic_image_ang": 5.1, "atoms_from_its_middle_ang": ["Bi 0.45 -0.57 1.09", "Bi 3.17 -1.34 -0.15", "Bi 2.18 1.52 -0.23", "Bi -3.55 1.57 -0.48", "Bi -2.25 -1.17 -0.24"], "nearest_slab_atoms_ang": ["O -6.13 1.59 -1.74", "Mo -4.78 0.55 -2.89", "Mo -2.11 0.68 -2.84", "O 0.30 -1.07 -1.77", "Mo -1.20 -1.86 -2.90", "O 5.69 -1.11 -1.71", "Mo -3.02 3.25 -2.90", "Mo 3.31 0.64 -2.86", "Mo 4.23 -1.88 -2.93", "O -0.58 1.56 -1.75", "Mo -3.83 -2.00 -2.88", "Mo 0.73 0.59 -2.92", "Mo 1.66 -2.01 -2.88", "Mo 2.41 3.27 -2.94"]}, "reacted": {"shape": "three-dimensional", "distances_between_neighbours_ang": [3.04, 3.09, 3.12, 3.16, 3.2, 3.54], "each_atom's_nearest_in_the_slab_ang": ["Mo 2.85, Mo 2.92, Mo 3.03, Mo 3.22", "Mo 2.94, Mo 3.13, Mo 3.14, O 3.27", "Mo 3.06, Mo 3.07, Mo 3.13, O 3.13, O 3.16, O 3.38", "O 2.37", "O 2.84, Mo 2.94, Mo 3.04, Mo 3.18, O 3.24"], "heights_over_the_clean_slab's_highest_atom_but_H_ang": [1.19, 1.44, 1.44, 2.44, 1.45], "slab_bonds_parted": {"Mo–O": 2}, "largest_move_of_a_slab_atom_but_H_ang": 1.88, "bader_charge_e": 0.41, "atoms'_Hirshfeld_moments_muB": [0.0, 0.0, 0.0, 0.0, 0.0], "moment_of_the_cell_muB": 0.0, "work_function_eV": 4.21, "distance_to_its_periodic_image_ang": 5.0, "atoms_from_its_middle_ang": ["Bi 1.44 2.71 -0.40", "Bi -2.84 0.24 -0.15", "Bi -1.74 -2.59 -0.15", "Bi 0.10 -0.32 0.85", "Bi 3.05 -0.04 -0.14"], "nearest_slab_atoms_ang": ["O 0.11 -0.12 -1.51", "O 5.51 -0.15 -1.57", "Mo 0.47 1.48 -2.79", "Mo 2.30 4.16 -2.78", "Mo -2.33 1.62 -2.70", "Mo 4.04 -0.94 -2.76", "Mo 3.13 1.63 -2.68", "Mo -0.40 -3.58 -2.72", "Mo -1.44 -0.91 -2.70", "Mo -3.13 -3.65 -2.74", "O 1.04 -2.73 -1.58", "Mo -4.03 -1.10 -2.74", "O -4.57 -2.72 -1.56", "Mo 1.46 -1.04 -2.70", "Mo -0.42 4.06 -2.66", "O 4.72 2.45 -1.58"]}}, "lone_adatom": {"binding_against_the_free_atom_eV": {"r²SCAN+rVV10": 2.92, "RPBE": 2.24, "PBEsol": 3.27}, "in_r²SCAN+rVV10": {"each_atom's_nearest_in_the_slab_ang": ["Mo 2.80, Mo 2.86, Mo 2.92, O 2.97"], "heights_over_the_clean_slab's_highest_atom_but_H_ang": [1.17], "largest_move_of_a_slab_atom_but_H_ang": 0.16, "bader_charge_e": 0.09, "atoms'_Hirshfeld_moments_muB": [0.0], "moment_of_the_cell_muB": 0.0, "work_function_eV": 4.92}}, "free_atom's_unpaired_electrons": {"r²SCAN+rVV10": 3.0, "RPBE": 3.0, "PBEsol": 3.0}, "clean_slab_in_r²SCAN+rVV10": {"work_function_eV": 5.16}, "other_runs": "Those of the lone adatom, the clean slab and the other references are in this pair's record of two atoms, and each smaller cluster's in its own.", "notes_on_the_results": {"doubts": ["With 4 and 5 Bi a learned potential gave a lower structure that came too near its periodic image, such as an endless chain, so a larger cell may hold a lower and longer shape.", "With 5 Bi a reacted structure lies lower in r²SCAN+rVV10, so the intact ones that the energies use are only metastable."]}, "run_times": ["relaxations with a learned potential, and not DFT, 5 runs (77 atoms): 1 to 25 s each on one shared H100.", "search for a cluster's structures on the learned potential PET-MAD-S v1.6.0 (77 atoms): 289 s on 8 vCPUs (Intel Xeon).", "search for a cluster's structures on the learned potential PET-OMat-S v1.0.0 (77 atoms): 950 s on 8 vCPUs (AMD EPYC).", "r²SCAN+rVV10 points of a first look at a cluster, in the DFT code, 13 runs (77 atoms): 10 to 15 s each on one H100.", "r²SCAN+rVV10 points of a first look at a cluster (first steps chosen on PET-OMat-S v1.0.0, corrected to them), in the DFT code, 4 runs (77 atoms): 17 to 18 s each on one H100.", "r²SCAN+rVV10 points of a first look at a cluster (first steps chosen on PET-MAD-S v1.6.0, corrected to them), in the DFT code, 7 runs (77 atoms): 18 to 19 s each on one H100.", "r²SCAN+rVV10 points that relax a cluster, in the DFT code, 3 runs (77 atoms): 11 to 12 s each on one H100.", "r²SCAN+rVV10 points that relax a cluster (first steps chosen on PET-OMat-S v1.0.0, corrected to them), in the DFT code (77 atoms): 36 s on one H100.", "r²SCAN+rVV10 points that relax a cluster, with the search for lower states (first steps chosen on PET-MAD-S v1.6.0, corrected to them), in the DFT code, 2 runs (77 atoms): 54 to 55 s each on one H100.", "r²SCAN+rVV10 points that relax a cluster, with the search for lower states, in the DFT code, 2 runs (77 atoms): 51 s each on one H100.", "RPBE points that relax a cluster, with the search for lower states (first steps chosen on PET-MAD-S v1.6.0, corrected to them), in the DFT code (77 atoms): 39 s on one H100.", "PBEsol points that relax a cluster, with the search for lower states (first steps chosen on PET-MAD-S v1.6.0, corrected to them), in the DFT code (77 atoms): 33 s on one H100.", "r²SCAN+rVV10 single points of a cluster lifted off its slab, with the search for lower states, in the DFT code, 2 runs (5 atoms): 24 to 25 s each on one H100.", "RPBE points that relax a cluster, with the search for lower states, in the DFT code (77 atoms): 33 s on one H100.", "PBEsol points that relax a cluster, with the search for lower states, in the DFT code (77 atoms): 30 s on one H100."]}